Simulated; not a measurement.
{"reaction": "MoH3F3 + H2 → MoH4F2 + HF", "what": "Hydrogenolysis in the gas: one H of H2 takes the place of F on Mo, and that leaves with the other.", "about": "One reaction of two uncharged molecules in the gas. The first is a precursor for atomic layer or chemical vapour deposition, a fragment of one or the product of its earlier exchanges, and the other a co-reactant, etchant, by-product or radical that it may meet. Such reactions run where doses overlap, and are only analogues of those on a surface. The reaction was listed by rule, so the same pair may react faster in another way, and its molecules may never have been made. Each is taken as a monomer, though some, such as BH3 and many of Al's, dimerise. Formulas show which atoms are joined, and no multiple bonds.", "method": {"program": "PySCF 2.15.1, in Gaussian basis sets with density fitting. Elements beyond Kr have scalar-relativistic core potentials, and lighter ones no relativity.", "search": "The learned potential OrbMol-v2 searched each molecule's shapes, conformers and spins. It sought the path from random guesses with the bonds half made, and by drawing the free molecules together, and followed each saddle down on both sides. Isomers of one complex are taken to interconvert freely.", "structures": "The lowest few forms of each molecule and the lowest path's saddles were relaxed in ωB97X-D3(BJ), in def2-TZVP with def2-SVP on C and H. So were that path's intermediates, and the reactants' complex and the deepest one where the potential binds them by over 34 kJ/mol, in one whole spin. That functional also gave the harmonic vibrations (by finite differences), the dipoles, the Mayer bond orders and the Hirshfeld charges, whose free atoms are spherical, spin-restricted Hartree–Fock ones."}, "no_result": "No minimum was found in which MoH3F3 stays as it's written. In ωB97X-D3(BJ) the lowest of its 3 starts relaxed to a form in which a new H–H bond has formed. So no path was sought.", "run_times": ["search over shapes, conformers and spins, with the learned potential OrbMol-v2, 4 runs (2 to 7 atoms): 12 to 23 s each on 4 vCPUs (AMD EPYC, Intel Xeon).", "ωB97X-D3(BJ) relaxations and vibrations, and single points in four functionals, in PySCF (7 atoms): 337 s on 8 vCPUs (AMD EPYC).", "ωB97X-D3(BJ) relaxations and vibrations, and single points in four functionals, in PySCF, 3 runs (2 to 7 atoms): 8 to 192 s each on 4 vCPUs (AMD EPYC)."]}